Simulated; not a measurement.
{"series": "Guests between the atoms in Ge4Se3S (P-1)", "what_changes": "the guest", "about": "These values are gathered from the members' own records, and the series may have further members that aren't given here. A pair of members is compared in the methods that have both. The methods disagree on it if two put it in opposite orders, each by more than any stated margin, and it's otherwise too close to tell if one is within that margin. Signs are counted likewise. A percentage is null where the mean size is within the margin. Agreement between methods doesn't show that they're right.", "quantities": [{"quantity": "the donor level, at which it stops being positive, in eV below the conduction-band bottom", "methods_and_checks": ["Each member is one guest atom in a supercell at one k-point, corrected for the cell's size, and usually by a larger cell in r²SCAN, which in narrow gaps has four. With VASP its structures were searched for in PBEsol and relaxed in r²SCAN, with rVV10 where that is named. The hybrids HSE06 and DD-RSH-CAM, in our DFT code, start mainly from those and from each other's, and r²SCAN's levels are set against HSE06's band edges, so the three aren't independent. Spin–orbit coupling is left out. Where an element has several sites, members may be on different ones. A value that isn't settled is left out, and the members' own records have further doubts. On 104 measured levels r²SCAN was 14% of the gap off on average, which passed our mark. It missed on 3d metals on a site and in Ge. On 105 measured levels HSE06 was 13% of the gap off on average, which passed our mark. It missed on 3d metals on a site, on interstitials and in Ge. On 98 measured levels DD-RSH-CAM was 16% of the gap off on average, which passed our mark. It missed on 3d metals on a site, on interstitials, in Ge, on single acceptors, on interstitial hydrogen and on 3d metals. The tests of the method as it's run here weren't blind: the calculation, and our rules for which values count, were refined after results on those cases had been seen, though nothing was fitted to them. In earlier blind tests against measurement, all three passed our mark on hydrogen and missed it on single donors, and r²SCAN passed it on 3d metals and missed it on single acceptors. A level in the gap is never negative, so the tally of signs says nothing here."], "members": [{"member": "H", "note": "It is (+1/−1) in each method.", "r²SCAN+rVV10": 0.59, "HSE06": 0.53, "DD-RSH-CAM": 0.49}, {"member": "Li", "note": "None is counted, though there may be one, in each method. It was also given starting structures that our other runs suggested, which other members may have lacked. At a charge of −1 it has taken one Ge's site in r²SCAN+rVV10, so the atom without a site is the host's."}, {"member": "B", "note": "It is (+1/−1) in r²SCAN+rVV10. It is (+1/−2) in HSE06 and DD-RSH-CAM.", "r²SCAN+rVV10": 0.63, "HSE06": 0.51, "DD-RSH-CAM": 0.48}, {"member": "C", "note": "It is (+2/0) in HSE06.", "r²SCAN+rVV10": 1.14, "HSE06": 1.17, "DD-RSH-CAM": 1.11}, {"member": "N", "note": "None is counted, though there may be one, in r²SCAN+rVV10. It isn't settled in HSE06 and DD-RSH-CAM."}, {"member": "O", "note": "None is counted, though there may be one, in each method."}, {"member": "F", "note": "It is (+1/−1) in each method.", "r²SCAN+rVV10": 0.63, "HSE06": 0.52, "DD-RSH-CAM": 0.42}, {"member": "Na", "note": "None is counted, though there may be one, in each method."}, {"member": "Mg", "note": "It is (+2/0) in each method. At a charge of 0 it has taken one Ge's site in r²SCAN+rVV10, so the atom without a site is the host's.", "r²SCAN+rVV10": 0.68, "HSE06": 0.66, "DD-RSH-CAM": 0.58}, {"member": "Al", "note": "It is (+1/−1) in each method. It was also given starting structures that our other runs suggested, which other members may have lacked. At a charge of −1 it has taken one Ge's site in r²SCAN+rVV10, so the atom without a site is the host's.", "r²SCAN+rVV10": 0.58, "HSE06": 0.56, "DD-RSH-CAM": 0.51}, {"member": "Si", "note": "It is (+2/0) in each method.", "r²SCAN+rVV10": 0.84, "HSE06": 0.75, "DD-RSH-CAM": 0.72}, {"member": "P", "note": "It is (+2/−1) in r²SCAN+rVV10. It is (+1/−1) in HSE06. A spread carrier makes it less sure in DD-RSH-CAM.", "r²SCAN+rVV10": 1.33, "HSE06": 1.27, "DD-RSH-CAM": 1.22}, {"member": "Cl", "note": "It is (+1/−1) in each method.", "r²SCAN+rVV10": 0.86, "HSE06": 0.8, "DD-RSH-CAM": 0.76}, {"member": "Ti", "note": "It is (+2/0) in r²SCAN+rVV10 and DD-RSH-CAM.", "r²SCAN+rVV10": 0.58, "HSE06": 0.51, "DD-RSH-CAM": 0.49}, {"member": "Cr", "note": "It is (+2/0) in HSE06 and DD-RSH-CAM. It was also given starting structures that our other runs suggested, which other members may have lacked. At a charge of 0 and −1 it has taken one Ge's site in r²SCAN+rVV10, so the atom without a site is the host's.", "r²SCAN+rVV10": 0.76, "HSE06": 0.86, "DD-RSH-CAM": 0.77}, {"member": "Mn", "note": "It is (+2/0) in each method. It was also given starting structures that our other runs suggested, which other members may have lacked. At a charge of 0 and −2 it has taken one Ge's site in r²SCAN+rVV10, so the atom without a site is the host's.", "r²SCAN+rVV10": 0.91, "HSE06": 0.9, "DD-RSH-CAM": 0.82}, {"member": "Fe", "note": "It is (+1/−1) in HSE06. It isn't settled in DD-RSH-CAM.", "r²SCAN+rVV10": 0.6, "HSE06": 0.29}, {"member": "Co", "note": "A spread carrier makes it less sure in DD-RSH-CAM.", "r²SCAN+rVV10": 0.72, "HSE06": 0.36, "DD-RSH-CAM": 0.28}, {"member": "Ni", "r²SCAN+rVV10": 1.09, "HSE06": 0.57, "DD-RSH-CAM": 0.36}, {"member": "Cu", "note": "It is (+1/−1) in each method. It was also given starting structures that our other runs suggested, which other members may have lacked. At a charge of −1 it has taken one Ge's site in r²SCAN+rVV10, so the atom without a site is the host's.", "r²SCAN+rVV10": 0.48, "HSE06": 0.41, "DD-RSH-CAM": 0.37}, {"member": "Zn", "note": "It is (+2/0) in each method. It was also given starting structures that our other runs suggested, which other members may have lacked. At a charge of −2 it has taken one Ge's site in r²SCAN+rVV10, so the atom without a site is the host's.", "r²SCAN+rVV10": 0.75, "HSE06": 0.69, "DD-RSH-CAM": 0.64}, {"member": "As", "note": "It is (+1/−1) in each method. It was also given starting structures that our other runs suggested, which other members may have lacked.", "r²SCAN+rVV10": 1.17, "HSE06": 1.14, "DD-RSH-CAM": 1.09}, {"member": "Mo", "note": "It is (+2/0) in each method.", "r²SCAN+rVV10": 0.86, "HSE06": 0.82, "DD-RSH-CAM": 0.7}, {"member": "Ru", "r²SCAN+rVV10": 0.9, "HSE06": 0.81, "DD-RSH-CAM": 0.75}, {"member": "Pd", "note": "It is (+2/0) in r²SCAN+rVV10.", "r²SCAN+rVV10": 1.23, "HSE06": 1.14, "DD-RSH-CAM": 1.01}, {"member": "Ag", "note": "It is (+1/−1) in each method.", "r²SCAN+rVV10": 0.5, "HSE06": 0.44, "DD-RSH-CAM": 0.4}, {"member": "Ta", "note": "It is (+2/0) in HSE06 and DD-RSH-CAM.", "r²SCAN+rVV10": 0.73, "HSE06": 0.73, "DD-RSH-CAM": 0.66}, {"member": "W", "r²SCAN+rVV10": 0.83, "HSE06": 0.76, "DD-RSH-CAM": 0.73}, {"member": "Pt", "note": "It is (+2/0) in each method.", "r²SCAN+rVV10": 1.27, "HSE06": 1.2, "DD-RSH-CAM": 1.15}, {"member": "Au", "note": "It is (+1/−1) in each method. It was also given starting structures that our other runs suggested, which other members may have lacked. At a charge of −1 it has taken one Ge's site in r²SCAN+rVV10, so the atom without a site is the host's.", "r²SCAN+rVV10": 0.51, "HSE06": 0.45, "DD-RSH-CAM": 0.42}], "agreement": {"margin": 0.05, "all methods": {"on_each_member's_sign": {"agree": 26, "disagree": 0}, "on_each_pair's_order": {"agree": 236, "disagree": 33, "too_close_to_tell": 56}}, "HSE06 against r²SCAN+rVV10": {"on_each_member's_sign": {"agree": 26, "disagree": 0}, "on_each_pair's_order": {"agree": 246, "disagree": 23, "too_close_to_tell": 56}, "mean_difference": -0.0892, "mean_absolute_difference_as_percent_of_the_mean_size": 12.2, "mean_absolute_difference_in_changes_between_members_as_percent_of_their_mean_size": 39.8}, "DD-RSH-CAM against r²SCAN+rVV10": {"on_each_member's_sign": {"agree": 25, "disagree": 0}, "on_each_pair's_order": {"agree": 222, "disagree": 27, "too_close_to_tell": 51}, "mean_difference": -0.146, "mean_absolute_difference_as_percent_of_the_mean_size": 17.8, "mean_absolute_difference_in_changes_between_members_as_percent_of_their_mean_size": 40.9}}}, {"quantity": "the acceptor level, at which it turns negative, in eV above the valence-band top", "methods_and_checks": ["Each member is one guest atom in a supercell at one k-point, corrected for the cell's size, and usually by a larger cell in r²SCAN, which in narrow gaps has four. With VASP its structures were searched for in PBEsol and relaxed in r²SCAN, with rVV10 where that is named. The hybrids HSE06 and DD-RSH-CAM, in our DFT code, start mainly from those and from each other's, and r²SCAN's levels are set against HSE06's band edges, so the three aren't independent. Spin–orbit coupling is left out. Where an element has several sites, members may be on different ones. A value that isn't settled is left out, and the members' own records have further doubts. On 104 measured levels r²SCAN was 14% of the gap off on average, which passed our mark. It missed on 3d metals on a site and in Ge. On 105 measured levels HSE06 was 13% of the gap off on average, which passed our mark. It missed on 3d metals on a site, on interstitials and in Ge. On 98 measured levels DD-RSH-CAM was 16% of the gap off on average, which passed our mark. It missed on 3d metals on a site, on interstitials, in Ge, on single acceptors, on interstitial hydrogen and on 3d metals. The tests of the method as it's run here weren't blind: the calculation, and our rules for which values count, were refined after results on those cases had been seen, though nothing was fitted to them. In earlier blind tests against measurement, all three passed our mark on hydrogen and missed it on single donors, and r²SCAN passed it on 3d metals and missed it on single acceptors. A level in the gap is never negative, so the tally of signs says nothing here."], "members": [{"member": "H", "note": "It is (+1/−1) in each method.", "r²SCAN+rVV10": 0.87, "HSE06": 0.94, "DD-RSH-CAM": 0.92}, {"member": "Li", "note": "None is counted, though there may be one, in each method. It was also given starting structures that our other runs suggested, which other members may have lacked. At a charge of −1 it has taken one Ge's site in r²SCAN+rVV10, so the atom without a site is the host's."}, {"member": "B", "note": "It is (+1/−1) in r²SCAN+rVV10. It is (+1/−2) in HSE06 and DD-RSH-CAM.", "r²SCAN+rVV10": 0.82, "HSE06": 0.95, "DD-RSH-CAM": 0.93}, {"member": "C", "note": "It is (0/−2) in HSE06 and DD-RSH-CAM.", "r²SCAN+rVV10": 0.38, "HSE06": 0.55, "DD-RSH-CAM": 0.55}, {"member": "N", "note": "None is counted, though there may be one, in r²SCAN+rVV10. It isn't settled in HSE06 and DD-RSH-CAM."}, {"member": "O", "note": "It is (0/−2) in each method.", "r²SCAN+rVV10": 0.94, "HSE06": 1.05, "DD-RSH-CAM": 1.06}, {"member": "F", "note": "It is (+1/−1) in each method.", "r²SCAN+rVV10": 0.83, "HSE06": 0.94, "DD-RSH-CAM": 0.99}, {"member": "Na", "note": "None is counted, though there may be one, in each method."}, {"member": "Mg", "note": "None is counted, though there may be one, in each method. At a charge of 0 it has taken one Ge's site in r²SCAN+rVV10, so the atom without a site is the host's."}, {"member": "Al", "note": "It is (+1/−1) in each method. It was also given starting structures that our other runs suggested, which other members may have lacked. At a charge of −1 it has taken one Ge's site in r²SCAN+rVV10, so the atom without a site is the host's.", "r²SCAN+rVV10": 0.88, "HSE06": 0.9, "DD-RSH-CAM": 0.9}, {"member": "Si", "note": "It is (0/−2) in each method.", "r²SCAN+rVV10": 0.68, "HSE06": 0.73, "DD-RSH-CAM": 0.73}, {"member": "P", "note": "It is (+2/−1) in r²SCAN+rVV10. It is (+1/−1) in HSE06. A spread carrier makes it less sure in DD-RSH-CAM.", "r²SCAN+rVV10": 0.12, "HSE06": 0.19, "DD-RSH-CAM": 0.21}, {"member": "Cl", "note": "It is (+1/−1) in each method.", "r²SCAN+rVV10": 0.59, "HSE06": 0.66, "DD-RSH-CAM": 0.66}, {"member": "Ti", "r²SCAN+rVV10": 1.1, "HSE06": 1.08, "DD-RSH-CAM": 1.2}, {"member": "Cr", "note": "None is counted, though there may be one, in DD-RSH-CAM. It was also given starting structures that our other runs suggested, which other members may have lacked. At a charge of 0 and −1 it has taken one Ge's site in r²SCAN+rVV10, so the atom without a site is the host's.", "r²SCAN+rVV10": 1.23, "HSE06": 1.35}, {"member": "Mn", "note": "It is (0/−2) in each method. It was also given starting structures that our other runs suggested, which other members may have lacked. At a charge of 0 and −2 it has taken one Ge's site in r²SCAN+rVV10, so the atom without a site is the host's.", "r²SCAN+rVV10": 1.13, "HSE06": 1.21, "DD-RSH-CAM": 1.19}, {"member": "Fe", "note": "It is (+1/−1) in HSE06. It isn't settled in DD-RSH-CAM.", "r²SCAN+rVV10": 0.94, "HSE06": 1.18}, {"member": "Co", "note": "It isn't settled in DD-RSH-CAM.", "r²SCAN+rVV10": 0.81, "HSE06": 1.25}, {"member": "Ni", "note": "None is counted, though there may be one, in each method."}, {"member": "Cu", "note": "It is (+1/−1) in each method. It was also given starting structures that our other runs suggested, which other members may have lacked. At a charge of −1 it has taken one Ge's site in r²SCAN+rVV10, so the atom without a site is the host's.", "r²SCAN+rVV10": 0.98, "HSE06": 1.05, "DD-RSH-CAM": 1.05}, {"member": "Zn", "note": "It is (0/−2) in each method. It was also given starting structures that our other runs suggested, which other members may have lacked. At a charge of −2 it has taken one Ge's site in r²SCAN+rVV10, so the atom without a site is the host's.", "r²SCAN+rVV10": 1.05, "HSE06": 1.09, "DD-RSH-CAM": 1.09}, {"member": "As", "note": "It is (+1/−1) in each method. It was also given starting structures that our other runs suggested, which other members may have lacked.", "r²SCAN+rVV10": 0.29, "HSE06": 0.33, "DD-RSH-CAM": 0.32}, {"member": "Mo", "note": "It is (0/−2) in r²SCAN+rVV10 and HSE06.", "r²SCAN+rVV10": 1.03, "HSE06": 1.12, "DD-RSH-CAM": 1.06}, {"member": "Ru", "r²SCAN+rVV10": 0.73, "HSE06": 0.83, "DD-RSH-CAM": 0.82}, {"member": "Pd", "note": "None is counted, though there may be one, in each method."}, {"member": "Ag", "note": "It is (+1/−1) in each method.", "r²SCAN+rVV10": 0.95, "HSE06": 1.02, "DD-RSH-CAM": 1.02}, {"member": "Ta", "r²SCAN+rVV10": 1.05, "HSE06": 1.21, "DD-RSH-CAM": 1.14}, {"member": "W", "note": "It is (0/−2) in each method.", "r²SCAN+rVV10": 1.01, "HSE06": 1.08, "DD-RSH-CAM": 1.07}, {"member": "Pt", "note": "None is counted, though there may be one, in each method."}, {"member": "Au", "note": "It is (+1/−1) in each method. It was also given starting structures that our other runs suggested, which other members may have lacked. At a charge of −1 it has taken one Ge's site in r²SCAN+rVV10, so the atom without a site is the host's.", "r²SCAN+rVV10": 0.95, "HSE06": 1.01, "DD-RSH-CAM": 0.99}], "agreement": {"margin": 0.05, "all methods": {"on_each_member's_sign": {"agree": 23, "disagree": 0}, "on_each_pair's_order": {"agree": 191, "disagree": 16, "too_close_to_tell": 46}}, "HSE06 against r²SCAN+rVV10": {"on_each_member's_sign": {"agree": 23, "disagree": 0}, "on_each_pair's_order": {"agree": 196, "disagree": 15, "too_close_to_tell": 42}, "mean_difference": 0.103, "mean_absolute_difference_as_percent_of_the_mean_size": 12.4, "mean_absolute_difference_in_changes_between_members_as_percent_of_their_mean_size": 28.9}, "DD-RSH-CAM against r²SCAN+rVV10": {"on_each_member's_sign": {"agree": 20, "disagree": 0}, "on_each_pair's_order": {"agree": 157, "disagree": 0, "too_close_to_tell": 33}, "mean_difference": 0.076, "mean_absolute_difference_as_percent_of_the_mean_size": 9.3, "mean_absolute_difference_in_changes_between_members_as_percent_of_their_mean_size": 15.3}}}, {"quantity": "formation energy from the elements at 0 K, with the Fermi level in mid-gap, in eV", "methods_and_checks": ["The guest comes from its element at 0 K, and any atom that it replaces returns to its own, so no compound limits their chemical potentials. The Fermi level is in the middle of HSE06's gap, and each method has its own lowest charge there. The elements have r²SCAN's structures and magnetic orders in each method, but for weak moments and moves worth under 0.05 eV, and any change that r²SCAN found in a larger supercell is added in each. Unless it's noted otherwise, the r²SCAN and rev-vdW-DF2 values are VASP's, shifted by our DFT code's difference from it on single points in r²SCAN. The HSE06 value comes from the same code and supercells as its levels, with no dispersion forces. The rev-vdW-DF2 value comes from single points in VASP on r²SCAN's structures and spins, at each charge within 0.5 eV of the lowest in r²SCAN. HSE06's and rev-vdW-DF2's formation energies haven't been checked against measurements."], "members": [{"member": "H", "r²SCAN+rVV10": 0.65, "HSE06": 0.63, "rev-vdW-DF2": 0.85}, {"member": "Li", "note": "It was also given starting structures that our other runs suggested, which other members may have lacked. At a charge of −1 it has taken one Ge's site in r²SCAN+rVV10, so the atom without a site is the host's.", "r²SCAN+rVV10": -0.79, "HSE06": -0.79, "rev-vdW-DF2": -0.73}, {"member": "B", "r²SCAN+rVV10": 2.06, "HSE06": 2.0, "rev-vdW-DF2": 2.03}, {"member": "C", "r²SCAN+rVV10": 2.87, "HSE06": 3.07, "rev-vdW-DF2": 2.87}, {"member": "N", "r²SCAN+rVV10": 1.7, "rev-vdW-DF2": 2.06}, {"member": "O", "r²SCAN+rVV10": -1.49, "HSE06": -1.25, "rev-vdW-DF2": -1.29}, {"member": "F", "note": "The charge in mid-gap is +1 in r²SCAN+rVV10, +1 in HSE06, −1 in rev-vdW-DF2.", "r²SCAN+rVV10": -2.44, "HSE06": -2.28, "rev-vdW-DF2": -2.23}, {"member": "Na", "r²SCAN+rVV10": 0.14, "HSE06": 0.28, "rev-vdW-DF2": 0.29}, {"member": "Mg", "note": "At a charge of 0 it has taken one Ge's site in r²SCAN+rVV10, so the atom without a site is the host's.", "r²SCAN+rVV10": 0.01, "HSE06": 0.03, "rev-vdW-DF2": 0.05}, {"member": "Al", "note": "It was also given starting structures that our other runs suggested, which other members may have lacked. At a charge of −1 it has taken one Ge's site in r²SCAN+rVV10, so the atom without a site is the host's.", "r²SCAN+rVV10": 0.57, "HSE06": 0.53, "rev-vdW-DF2": 0.69}, {"member": "Si", "r²SCAN+rVV10": 1.86, "HSE06": 2.0, "rev-vdW-DF2": 1.76}, {"member": "P", "r²SCAN+rVV10": 1.02, "HSE06": 1.11, "rev-vdW-DF2": 0.98}, {"member": "Cl", "r²SCAN+rVV10": -0.05, "HSE06": 0.34, "rev-vdW-DF2": -0.12}, {"member": "Ti", "note": "HSE06's value rests on elemental Ti, and a hybrid is poorly suited to a metal with partly filled d bands.", "r²SCAN+rVV10": 0.26, "HSE06": 0.02, "rev-vdW-DF2": 0.5}, {"member": "Cr", "note": "The charge in mid-gap is 0 in r²SCAN+rVV10, 0 in HSE06, +1 in rev-vdW-DF2. HSE06's value rests on elemental Cr, and a hybrid is poorly suited to a magnetic metal. It was also given starting structures that our other runs suggested, which other members may have lacked. At a charge of 0 and −1 it has taken one Ge's site in r²SCAN+rVV10, so the atom without a site is the host's.", "r²SCAN+rVV10": 0.96, "HSE06": 0.61, "rev-vdW-DF2": 1.39}, {"member": "Mn", "note": "The charge in mid-gap is 0 in r²SCAN+rVV10, 0 in HSE06, +1 in rev-vdW-DF2. HSE06's value rests on elemental Mn, and a hybrid is poorly suited to a magnetic metal. It was also given starting structures that our other runs suggested, which other members may have lacked. At a charge of 0 and −2 it has taken one Ge's site in r²SCAN+rVV10, so the atom without a site is the host's.", "r²SCAN+rVV10": 0.33, "HSE06": -0.26, "rev-vdW-DF2": 1.08}, {"member": "Fe", "note": "The charge in mid-gap is +1 in r²SCAN+rVV10, +2 in HSE06, −1 in rev-vdW-DF2. HSE06's value rests on elemental Fe, and a hybrid is poorly suited to a magnetic metal.", "r²SCAN+rVV10": 1.5, "HSE06": 1.04, "rev-vdW-DF2": 1.55}, {"member": "Co", "note": "The charge in mid-gap is +1 in r²SCAN+rVV10, +1 in HSE06, −1 in rev-vdW-DF2. HSE06's value rests on elemental Co, and a hybrid is poorly suited to a magnetic metal.", "r²SCAN+rVV10": 1.0, "HSE06": 0.39, "rev-vdW-DF2": 0.78}, {"member": "Ni", "note": "The charge in mid-gap is 0 in r²SCAN+rVV10, +1 in HSE06, 0 in rev-vdW-DF2. HSE06's value rests on elemental Ni, and a hybrid is poorly suited to a magnetic metal.", "r²SCAN+rVV10": 0.59, "HSE06": 0.42, "rev-vdW-DF2": 0.49}, {"member": "Cu", "note": "It was also given starting structures that our other runs suggested, which other members may have lacked. At a charge of −1 it has taken one Ge's site in r²SCAN+rVV10, so the atom without a site is the host's.", "r²SCAN+rVV10": 0.81, "HSE06": 0.59, "rev-vdW-DF2": 0.78}, {"member": "Zn", "note": "The charge in mid-gap is 0 in r²SCAN+rVV10, +2 in HSE06, +2 in rev-vdW-DF2. It was also given starting structures that our other runs suggested, which other members may have lacked. At a charge of −2 it has taken one Ge's site in r²SCAN+rVV10, so the atom without a site is the host's.", "r²SCAN+rVV10": 0.88, "HSE06": 0.78, "rev-vdW-DF2": 0.96}, {"member": "As", "note": "It was also given starting structures that our other runs suggested, which other members may have lacked.", "r²SCAN+rVV10": 1.32, "HSE06": 1.42, "rev-vdW-DF2": 1.24}, {"member": "Mo", "note": "HSE06's value rests on elemental Mo, and a hybrid is poorly suited to a metal with partly filled d bands.", "r²SCAN+rVV10": 2.31, "HSE06": 2.23, "rev-vdW-DF2": 2.34}, {"member": "Ru", "note": "HSE06's value rests on elemental Ru, and a hybrid is poorly suited to a metal with partly filled d bands.", "r²SCAN+rVV10": 1.13, "HSE06": 0.78, "rev-vdW-DF2": 1.36}, {"member": "Pd", "note": "HSE06's value rests on elemental Pd, and a hybrid is poorly suited to a metal with partly filled d bands.", "r²SCAN+rVV10": 0.27, "HSE06": 0.08, "rev-vdW-DF2": 0.28}, {"member": "Ag", "r²SCAN+rVV10": 1.22, "HSE06": 1.13, "rev-vdW-DF2": 1.24}, {"member": "Ta", "note": "The charge in mid-gap is +1 in r²SCAN+rVV10, +2 in HSE06, +1 in rev-vdW-DF2. HSE06's value rests on elemental Ta, and a hybrid is poorly suited to a metal with partly filled d bands.", "r²SCAN+rVV10": 2.24, "HSE06": 2.14, "rev-vdW-DF2": 1.94}, {"member": "W", "note": "HSE06's value rests on elemental W, and a hybrid is poorly suited to a metal with partly filled d bands.", "r²SCAN+rVV10": 3.23, "HSE06": 3.19, "rev-vdW-DF2": 3.25}, {"member": "Pt", "note": "HSE06's value rests on elemental Pt, and a hybrid is poorly suited to a metal with partly filled d bands.", "r²SCAN+rVV10": 0.17, "HSE06": 0.01, "rev-vdW-DF2": 0.28}, {"member": "Au", "note": "It was also given starting structures that our other runs suggested, which other members may have lacked. At a charge of −1 it has taken one Ge's site in r²SCAN+rVV10, so the atom without a site is the host's.", "r²SCAN+rVV10": 1.35, "HSE06": 1.27, "rev-vdW-DF2": 1.45}], "agreement": {"margin": 0.1, "all methods": {"on_each_member's_sign": {"agree": 24, "disagree": 2, "too_close_to_tell": 4}, "on_each_pair's_order": {"agree": 364, "disagree": 34, "too_close_to_tell": 37}}, "rev-vdW-DF2 against r²SCAN+rVV10": {"on_each_member's_sign": {"agree": 28, "disagree": 0, "too_close_to_tell": 2}, "on_each_pair's_order": {"agree": 389, "disagree": 12, "too_close_to_tell": 34}, "mean_difference": 0.0813, "mean_absolute_difference_as_percent_of_the_mean_size": 12.4, "mean_absolute_difference_in_changes_between_members_as_percent_of_their_mean_size": 16.2}, "HSE06 against r²SCAN+rVV10": {"on_each_member's_sign": {"agree": 23, "disagree": 1, "too_close_to_tell": 5}, "on_each_pair's_order": {"agree": 354, "disagree": 16, "too_close_to_tell": 36}, "mean_difference": -0.0852, "mean_absolute_difference_as_percent_of_the_mean_size": 16.2, "mean_absolute_difference_in_changes_between_members_as_percent_of_their_mean_size": 20.1}}}, {"quantity": "its charge with the Fermi level in mid-gap", "methods_and_checks": ["Each member is one guest atom in a supercell at one k-point, corrected for the cell's size, and usually by a larger cell in r²SCAN, which in narrow gaps has four. With VASP its structures were searched for in PBEsol and relaxed in r²SCAN, with rVV10 where that is named. The hybrids HSE06 and DD-RSH-CAM, in our DFT code, start mainly from those and from each other's, and r²SCAN's levels are set against HSE06's band edges, so the three aren't independent. Spin–orbit coupling is left out. Where an element has several sites, members may be on different ones. A value that isn't settled is left out, and the members' own records have further doubts. On 104 measured levels r²SCAN was 14% of the gap off on average, which passed our mark. It missed on 3d metals on a site and in Ge. On 105 measured levels HSE06 was 13% of the gap off on average, which passed our mark. It missed on 3d metals on a site, on interstitials and in Ge. On 98 measured levels DD-RSH-CAM was 16% of the gap off on average, which passed our mark. It missed on 3d metals on a site, on interstitials, in Ge, on single acceptors, on interstitial hydrogen and on 3d metals. The tests of the method as it's run here weren't blind: the calculation, and our rules for which values count, were refined after results on those cases had been seen, though nothing was fitted to them. In earlier blind tests against measurement, all three passed our mark on hydrogen and missed it on single donors, and r²SCAN passed it on 3d metals and missed it on single acceptors. In the tallies, a charge of 0 or two equal charges count as too close to tell."], "members": [{"member": "H", "r²SCAN+rVV10": 1.0, "HSE06": 1.0, "DD-RSH-CAM": 1.0}, {"member": "Li", "note": "It was also given starting structures that our other runs suggested, which other members may have lacked. At a charge of −1 it has taken one Ge's site in r²SCAN+rVV10, so the atom without a site is the host's.", "r²SCAN+rVV10": 1.0, "HSE06": 1.0, "DD-RSH-CAM": 1.0}, {"member": "B", "r²SCAN+rVV10": 1.0, "HSE06": 1.0, "DD-RSH-CAM": 1.0}, {"member": "C", "r²SCAN+rVV10": -2.0, "HSE06": -2.0, "DD-RSH-CAM": -2.0}, {"member": "N", "r²SCAN+rVV10": -1.0}, {"member": "O", "r²SCAN+rVV10": 0.0, "HSE06": 0.0, "DD-RSH-CAM": 0.0}, {"member": "F", "r²SCAN+rVV10": 1.0, "HSE06": 1.0, "DD-RSH-CAM": 1.0}, {"member": "Na", "r²SCAN+rVV10": 1.0, "HSE06": 1.0, "DD-RSH-CAM": 1.0}, {"member": "Mg", "note": "At a charge of 0 it has taken one Ge's site in r²SCAN+rVV10, so the atom without a site is the host's.", "r²SCAN+rVV10": 2.0, "HSE06": 2.0, "DD-RSH-CAM": 2.0}, {"member": "Al", "note": "It was also given starting structures that our other runs suggested, which other members may have lacked. At a charge of −1 it has taken one Ge's site in r²SCAN+rVV10, so the atom without a site is the host's.", "r²SCAN+rVV10": 1.0, "HSE06": 1.0, "DD-RSH-CAM": 1.0}, {"member": "Si", "r²SCAN+rVV10": -2.0, "HSE06": -2.0, "DD-RSH-CAM": 0.0}, {"member": "P", "r²SCAN+rVV10": -1.0, "HSE06": -1.0, "DD-RSH-CAM": -1.0}, {"member": "Cl", "r²SCAN+rVV10": -1.0, "HSE06": -1.0, "DD-RSH-CAM": -1.0}, {"member": "Ti", "r²SCAN+rVV10": 2.0, "HSE06": 2.0, "DD-RSH-CAM": 2.0}, {"member": "Cr", "note": "It was also given starting structures that our other runs suggested, which other members may have lacked. At a charge of 0 and −1 it has taken one Ge's site in r²SCAN+rVV10, so the atom without a site is the host's.", "r²SCAN+rVV10": 0.0, "HSE06": 0.0, "DD-RSH-CAM": 0.0}, {"member": "Mn", "note": "It was also given starting structures that our other runs suggested, which other members may have lacked. At a charge of 0 and −2 it has taken one Ge's site in r²SCAN+rVV10, so the atom without a site is the host's.", "r²SCAN+rVV10": 0.0, "HSE06": 0.0, "DD-RSH-CAM": 0.0}, {"member": "Fe", "r²SCAN+rVV10": 1.0, "HSE06": 2.0}, {"member": "Co", "r²SCAN+rVV10": 1.0, "HSE06": 1.0}, {"member": "Ni", "r²SCAN+rVV10": 0.0, "HSE06": 1.0, "DD-RSH-CAM": 2.0}, {"member": "Cu", "note": "It was also given starting structures that our other runs suggested, which other members may have lacked. At a charge of −1 it has taken one Ge's site in r²SCAN+rVV10, so the atom without a site is the host's.", "r²SCAN+rVV10": 1.0, "HSE06": 1.0, "DD-RSH-CAM": 1.0}, {"member": "Zn", "note": "It was also given starting structures that our other runs suggested, which other members may have lacked. At a charge of −2 it has taken one Ge's site in r²SCAN+rVV10, so the atom without a site is the host's.", "r²SCAN+rVV10": 0.0, "HSE06": 2.0, "DD-RSH-CAM": 2.0}, {"member": "As", "note": "It was also given starting structures that our other runs suggested, which other members may have lacked.", "r²SCAN+rVV10": -1.0, "HSE06": -1.0, "DD-RSH-CAM": -1.0}, {"member": "Mo", "r²SCAN+rVV10": 0.0, "HSE06": 0.0, "DD-RSH-CAM": 2.0}, {"member": "Ru", "r²SCAN+rVV10": 0.0, "HSE06": 0.0, "DD-RSH-CAM": 0.0}, {"member": "Pd", "r²SCAN+rVV10": 0.0, "HSE06": 0.0, "DD-RSH-CAM": 0.0}, {"member": "Ag", "r²SCAN+rVV10": 1.0, "HSE06": 1.0, "DD-RSH-CAM": 1.0}, {"member": "Ta", "r²SCAN+rVV10": 1.0, "HSE06": 2.0, "DD-RSH-CAM": 2.0}, {"member": "W", "r²SCAN+rVV10": 0.0, "HSE06": 0.0, "DD-RSH-CAM": 0.0}, {"member": "Pt", "r²SCAN+rVV10": 0.0, "HSE06": 0.0, "DD-RSH-CAM": 0.0}, {"member": "Au", "note": "It was also given starting structures that our other runs suggested, which other members may have lacked. At a charge of −1 it has taken one Ge's site in r²SCAN+rVV10, so the atom without a site is the host's.", "r²SCAN+rVV10": 1.0, "HSE06": 1.0, "DD-RSH-CAM": 1.0}], "agreement": {"all methods": {"on_each_member's_sign": {"agree": 18, "disagree": 0, "too_close_to_tell": 11}, "on_each_pair's_order": {"agree": 237, "disagree": 31, "too_close_to_tell": 138}}, "HSE06 against r²SCAN+rVV10": {"on_each_member's_sign": {"agree": 19, "disagree": 0, "too_close_to_tell": 10}, "on_each_pair's_order": {"agree": 262, "disagree": 10, "too_close_to_tell": 134}, "mean_difference": 0.172, "mean_absolute_difference_as_percent_of_the_mean_size": 21.7, "mean_absolute_difference_in_changes_between_members_as_percent_of_their_mean_size": 29.2}, "DD-RSH-CAM against r²SCAN+rVV10": {"on_each_member's_sign": {"agree": 16, "disagree": 0, "too_close_to_tell": 11}, "on_each_pair's_order": {"agree": 208, "disagree": 30, "too_close_to_tell": 113}, "mean_difference": 0.333, "mean_absolute_difference_as_percent_of_the_mean_size": 42.9, "mean_absolute_difference_in_changes_between_members_as_percent_of_their_mean_size": 51.8}}}, {"quantity": "the distance from the guest to its nearest atom at that charge, in Å", "methods_and_checks": ["It is VASP's, in the first supercell, after a search in PBEsol, and wasn't checked against measurement. Each functional relaxes from the last one's structure, and stops once it's predicted to gain under 8 meV more (16 in r²SCAN, after its first step), so distances may be a few hundredths of an Å off its own minimum, or still the last one's."], "members": [{"member": "H", "r²SCAN+rVV10": 1.55}, {"member": "Li", "note": "It was also given starting structures that our other runs suggested, which other members may have lacked. At a charge of −1 it has taken one Ge's site in r²SCAN+rVV10, so the atom without a site is the host's.", "r²SCAN+rVV10": 2.34}, {"member": "B", "r²SCAN+rVV10": 1.9}, {"member": "C", "r²SCAN+rVV10": 1.75}, {"member": "N", "r²SCAN+rVV10": 1.79}, {"member": "O", "r²SCAN+rVV10": 1.75}, {"member": "F", "r²SCAN+rVV10": 1.79}, {"member": "Na", "r²SCAN+rVV10": 2.5}, {"member": "Mg", "note": "At a charge of 0 it has taken one Ge's site in r²SCAN+rVV10, so the atom without a site is the host's.", "r²SCAN+rVV10": 2.39}, {"member": "Al", "note": "It was also given starting structures that our other runs suggested, which other members may have lacked. At a charge of −1 it has taken one Ge's site in r²SCAN+rVV10, so the atom without a site is the host's.", "r²SCAN+rVV10": 2.25}, {"member": "Si", "r²SCAN+rVV10": 2.11}, {"member": "P", "r²SCAN+rVV10": 2.04}, {"member": "Cl", "r²SCAN+rVV10": 2.26}, {"member": "Ti", "r²SCAN+rVV10": 2.36}, {"member": "Cr", "note": "It was also given starting structures that our other runs suggested, which other members may have lacked. At a charge of 0 and −1 it has taken one Ge's site in r²SCAN+rVV10, so the atom without a site is the host's.", "r²SCAN+rVV10": 2.38}, {"member": "Mn", "note": "It was also given starting structures that our other runs suggested, which other members may have lacked. At a charge of 0 and −2 it has taken one Ge's site in r²SCAN+rVV10, so the atom without a site is the host's.", "r²SCAN+rVV10": 2.37}, {"member": "Fe", "r²SCAN+rVV10": 2.24}, {"member": "Co", "r²SCAN+rVV10": 2.27}, {"member": "Ni", "r²SCAN+rVV10": 2.14}, {"member": "Cu", "note": "It was also given starting structures that our other runs suggested, which other members may have lacked. At a charge of −1 it has taken one Ge's site in r²SCAN+rVV10, so the atom without a site is the host's.", "r²SCAN+rVV10": 2.33}, {"member": "Zn", "note": "It was also given starting structures that our other runs suggested, which other members may have lacked. At a charge of −2 it has taken one Ge's site in r²SCAN+rVV10, so the atom without a site is the host's.", "r²SCAN+rVV10": 2.29}, {"member": "As", "note": "It was also given starting structures that our other runs suggested, which other members may have lacked.", "r²SCAN+rVV10": 2.19}, {"member": "Mo", "r²SCAN+rVV10": 2.38}, {"member": "Ru", "r²SCAN+rVV10": 2.35}, {"member": "Pd", "r²SCAN+rVV10": 2.31}, {"member": "Ag", "r²SCAN+rVV10": 2.44}, {"member": "Ta", "r²SCAN+rVV10": 2.24}, {"member": "W", "r²SCAN+rVV10": 2.43}, {"member": "Pt", "r²SCAN+rVV10": 2.3}, {"member": "Au", "note": "It was also given starting structures that our other runs suggested, which other members may have lacked. At a charge of −1 it has taken one Ge's site in r²SCAN+rVV10, so the atom without a site is the host's.", "r²SCAN+rVV10": 2.37}]}]}